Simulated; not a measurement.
{"formula": "Li3LuS3", "space_group": "R-3", "property": "effective masses", "method": {"name": "r²SCAN without spin–orbit coupling or phonons, as the bare bands' conductivity masses, averaged over each edge's carriers at 300 K", "program": "The DFT code and BoltzTraP2 26.3.1", "known_error": "In our tests against HSE06 with spin–orbit coupling, r²SCAN's mean masses were 8% off for the electrons of 12 semiconductors and 13% off for the holes of nine, which were mostly too light."}, "notes": ["A carrier's mass is the harmonic mean over directions.", "The distance to the next band is the least at one k-point, among the states within 0.1 eV of the edge.", "Coordinates of k are in the reciprocal axes of the conventional cell.", "The remaining notes are on the crystal's structure and ground state.", "The gap in r²SCAN is typically 20 to 30% too narrow, by our tests."], "caution": "Some of these results are doubtful; see the notes after them.", "values": {"electron_mass_mₑ": 1.3, "electron_masses_by_direction_mₑ": {"in the ab plane": 0.9, "along c": 6.3}, "electron_density_of_states_mass_mₑ": 4.8, "effective_density_of_conduction_states_at_300_K_per_cm3": 2.6e+20, "conduction_bottom_at": "zone-boundary point k = (0.5, 0, 0.5)", "distance_to_the_next_conduction_band_eV": 0.13, "hole_mass_mₑ": 0.79, "hole_masses_by_direction_mₑ": {"in the ab plane": 2.0, "along c": 0.36}, "hole_density_of_states_mass_mₑ": 1.1, "effective_density_of_valence_states_at_300_K_per_cm3": 2.8e+19, "valence_top_at": "Γ", "distance_to_the_next_valence_band_eV": 0.09}, "structure": {"cell": {"a": 6.893, "c": 19.003}, "sites": [["Li", "18f", 0.0103, 0.3025, 0.1206], ["Lu", "6c", 0, 0, 0.3337], ["S", "18f", 0.0045, 0.3679, 0.9178]], "relaxed_in": "r²SCAN", "starting_structure": "a guess, made by putting other elements into a known structure and scaling its cell"}, "ground_state": {"method": "r²SCAN", "program": "dft", "energy_above_hull_meV_per_atom": 29, "magnetic_order": "none"}, "notes_on_the_results": {"notes": ["HSE06 puts the conduction bottom near k = (0.06, 0.44, 0.11), so the electrons' masses may differ from these."]}, "run_times": {"this_property": ["r²SCAN single point with band energies, 2 runs (14 atoms, 50 k-points): 7 s (bands at 1 k-point) and 9 s (bands at 40 k-points) on 4 vCPUs (Intel Xeon).", "r²SCAN single point with band energies, 5 runs (14 atoms, 50 k-points): from 8 s (bands at 73 k-points) to 17 s (bands at 320 k-points) on 16 vCPUs (Intel Xeon), summing to 67 s.", "BoltzTraP2, band interpolation and Boltzmann transport (14 atoms, 6 bands, 624 irreducible k-points): 46 s on 4 vCPUs (Intel Xeon).", "Together these used 22 vCPU-minutes."]}}